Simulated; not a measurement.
{"property": "ideal tensile strength", "host": "ZrS2", "host_structure": "1T", "load": "tension along [1 0 -1 0]", "series": ["Ideal strengths of 1T-ZrS2", "The ideal strength of 1T crystals in tension along [1 0 -1 0]"], "definition": "The crystal is stretched along [1 0 -1 0], which is z, with its atoms and the other five stresses relaxed. The x axis is along [-1 2 -1 0]. The ideal strength is the first peak of the true stress against the engineering strain, along a path that keeps the cell's periodicity and the symmetry that the load leaves. It is an upper bound for a crystal with no defects, and real ones usually fail far below it.", "method": "r²SCAN+rVV10, rev-vdW-DF2 and optB88-vdW each relaxed the crystal and followed its own path, in VASP 6.6.1 (a patched build), in a cell of 3 atoms with 1,944 k-points and Gaussian smearing of 0.1 eV. All values are from plane waves to 600 eV and the PAW datasets Zr_sv_GW and S_h. Stresses were corrected for the basis's Pulay stress. An optimiser of ours relaxed whatever the load's symmetry leaves free, until what was left should change the stress by about 1% or 0.02 GPa, though a point, even the peak, can be some 6% high where the crystal is about to give way. The highest point was then nudged, within that symmetry, and relaxed again more tightly. A fall of under 2% or 0.03 GPa isn't counted as a peak. The peak is the highest calculated point, so its strain can be off by half a step, and its stress can be about 2% low. HSE06 is a single point at r²SCAN+rVV10's peak, on 144 k-points. Its stress is the slope of its energy along that path, with r²SCAN+rVV10's change to the finer mesh added, so it only estimates its own peak. It has no dispersion. The runs had no spin. r²SCAN+rVV10's path was tested near its highest stress, and further back if it was unstable there. The test took the phonons by finite displacements (Phonopy), at the 12 wavevectors of a supercell of 36 atoms with 24 k-points, and long waves in every direction from the elastic constants under that stress. It misses instabilities at other wavevectors, and any that has healed by that strain. Wavevectors are in the conventional cell's reciprocal vectors. A long wave's stiffness isn't given where a phonon at Γ is imaginary. Gaps are those on the k-mesh. There is no spin–orbit coupling, zero-point motion or temperature.", "known_errors": "On the cases calculated so far, the main method missed its check against published measurements, most of them taken from abstracts or at second hand: the limit in tension should be at least the strength of the best whiskers, nanowires and sheets, and was 2.4 times that at the median of 31 axes. But it was over 10% below in 5, mostly fcc metals along [1 1 0], whose measurements are themselves doubtful. Over all, the order was right in 84% of the pairs whose measurements differ by over 30%. In a sample of cases, a finer k-mesh with less smearing moved most peaks by under 1%, but several metals' by up to 7%. Where a curve pauses, the mesh can also decide whether that pause counts as the first peak, and so change the value severalfold. Single points in a second code, our DFT code, on the same structures gave most peak stresses within 2%, and all over 1 GPa within 6%. Where PBEsol's peak was estimated in the same way as HSE06's, as a test, it missed that functional's own by 1% at the median, but by over 10% in a few cases. ", "peak_stress_GPa": {"r2SCAN+rVV10": 16.3, "rev-vdW-DF2": 15.7, "optB88-vdW": 15.3, "HSE06": 16.3}, "agreement": "The methods span 1 GPa, or 6% of their mean size.", "strain_at_the_peak_percent": {"r2SCAN+rVV10": 22.5, "rev-vdW-DF2": 22.5, "optB88-vdW": 22.5}, "how_the_path_ends": {"r2SCAN+rVV10, rev-vdW-DF2 and optB88-vdW": "The stress passes through a smooth peak."}, "earlier_instability": "In r²SCAN+rVV10 the path becomes unstable at about 11.0% strain and 11.8 GPa, which is 72% of its highest stress, by a soft phonon at q = (0.5, 0, 0). Beyond that the crystal would leave this path. It may fail there, or turn into a less symmetric form that carries more, which wasn't followed.", "peak_stress_over_modulus_under_this_load_r2SCAN+rVV10": 0.121, "unstrained_crystal": {"space_group": "P-3m1 (164)", "conventional_cell_to_which_the_indices_refer": {"r2SCAN+rVV10": {"a_ang": 3.676, "c_ang": 5.857, "gamma": 120.0}, "rev-vdW-DF2": {"a_ang": 3.656, "c_ang": 5.821, "gamma": 120.0}, "optB88-vdW": {"a_ang": 3.678, "c_ang": 5.863, "gamma": 120.0}}, "modulus_under_this_load_from_the_elastic_constants_r2SCAN+rVV10_GPa": 134, "the_same_from_a_parabola_through_the_path's_first_three_points_r2SCAN+rVV10_GPa": 133, "structure_r2SCAN+rVV10": {"cell_ang": [[-1.838, 0.0, 3.183], [3.676, 0.0, 0.0], [0.0, 5.857, 0.0]], "atoms_ang": ["Zr 0.000 0.000 0.000", "S 1.838 1.442 1.061", "S 0.000 4.415 2.122"]}}, "path_r2SCAN+rVV10": {"columns": ["strain_percent", "stress_GPa", "energy_meV_per_atom", "volume_change_percent", "strain_along_x_percent", "strain_along_y_percent", "the_Zr–S_bond_that_stretches_most_ang", "space_between_layers_ang", "gap_eV"], "rows": ["0.0 | 0.0 | 0.0 | 0.0 | 0.0 | 0.0 | 2.566 | 2.973 | 1.17", "1.0 | 1.32 | 0.9 | 0.6 | -0.2 | -0.2 | 2.575 | 2.976 | 1.16", "2.5 | 3.23 | 5.8 | 1.5 | -0.4 | -0.5 | 2.59 | 2.979 | 1.15", "5.0 | 6.14 | 22.4 | 3.1 | -0.8 | -1.0 | 2.616 | 2.985 | 1.14", "7.5 | 8.78 | 48.5 | 4.6 | -1.0 | -1.7 | 2.646 | 2.988 | 1.13", "10.0 | 11.0 | 82.8 | 6.0 | -1.3 | -2.4 | 2.679 | 2.983 | 1.1", "12.5 | 12.9 | 123.9 | 7.2 | -1.5 | -3.3 | 2.716 | 2.97 | 0.96", "15.0 | 14.4 | 170.1 | 8.2 | -1.8 | -4.2 | 2.758 | 2.952 | 0.86", "17.5 | 15.5 | 220.1 | 9.2 | -1.9 | -5.2 | 2.804 | 2.932 | 0.76", "20.0 | 16.1 | 272.2 | 10.2 | -2.2 | -6.1 | 2.856 | 2.915 | 0.7", "22.5 | 16.3 | 325.1 | 11.3 | -2.3 | -6.9 | 2.908 | 2.903 | 0.65", "25.0 | 16.2 | 377.5 | 12.3 | -2.5 | -7.9 | 2.963 | 2.882 | 0.63", "27.5 | 15.8 | 428.2 | 13.2 | -2.7 | -8.8 | 3.024 | 2.859 | 0.63"]}, "tests_of_stability_r2SCAN+rVV10": {"columns": ["strain_percent", "lowest_phonon", "stiffness_of_the_softest_long_wave_GPa"], "rows": ["7.5 | 1.53 THz at q = (0.5, 0, 0) | 6.8", "10.0 | 0.99 THz at q = (0.5, 0, 0) | 6.0", "12.5 | 1.26i THz at q = (0, 0.5, 0.5) | 5.5", "20.0 | 3.67i THz at q = (0, 0.5, 0.5) | –"]}, "path_rev-vdW-DF2_strain_percent_and_stress_GPa": "0.0 -0.01; 1.0 1.25; 2.5 3.06; 5.0 5.84; 7.5 8.31; 10.0 10.4; 12.5 12.3; 15.0 13.7; 17.5 14.8; 20.0 15.4; 22.5 15.7; 25.0 15.6; 27.5 15.3", "path_optB88-vdW_strain_percent_and_stress_GPa": "0.0 0.0; 1.0 1.23; 2.5 3.02; 5.0 5.75; 7.5 8.21; 10.0 10.3; 12.5 12.1; 15.0 13.5; 17.5 14.5; 20.0 15.1; 22.5 15.3; 25.0 15.2; 27.5 14.8", "at_the_highest_stress_r2SCAN+rVV10": {"space_group": "C2/m (12)", "stresses_xx_yy_zz_yz_xz_xy_GPa_tension_positive": [0.01, 0.02, 16.3, 0.01, 0.0, 0.0], "bonds_in_the_cell_with_their_lengths_unstrained_and_here_ang": ["2 Zr–S: 2.57 to 2.91", "4 Zr–S: 2.57 to 2.55"], "structure": {"cell_ang": [[-1.795, 0.0, 3.899], [3.59, 0.0, 0.0], [0.0, 5.451, 0.147]], "atoms_ang": ["Zr 0.000 0.000 0.000", "S 1.795 1.274 1.286", "S 0.000 4.177 2.760"]}}, "gaps_there_on_HSE06's_mesh_eV": {"HSE06": 1.12, "r2SCAN+rVV10": 0.65}, "run_times": ["r²SCAN+rVV10 relaxation of the crystal, in VASP (3 atoms): 359 s on 16 vCPUs (AMD EPYC).", "r²SCAN+rVV10 relaxations along the path, in VASP, 2 runs (3 atoms): 459 to 1,237 s each on 16 vCPUs (AMD EPYC).", "HSE06 single point at the peak, in VASP (3 atoms): 479 s on 32 vCPUs (AMD EPYC).", "r²SCAN+rVV10 single point at the peak, in VASP (3 atoms): 28 s on 16 vCPUs (AMD EPYC).", "r²SCAN+rVV10 phonons and stiffness of the unstrained crystal, in VASP (24 atoms): 1,166 s on 32 vCPUs (AMD EPYC).", "r²SCAN+rVV10 phonons and stiffness of the strained crystal, in VASP, 4 runs (36 atoms): 2,624 to 3,674 s each on 32 vCPUs (AMD EPYC, Intel Xeon).", "rev-vdW-DF2 relaxation of the crystal, in VASP (3 atoms): 169 s on 16 vCPUs (AMD EPYC).", "rev-vdW-DF2 relaxations along the path, in VASP (3 atoms): 842 s on 16 vCPUs (AMD EPYC).", "optB88-vdW relaxation of the crystal, in VASP (3 atoms): 114 s on 16 vCPUs (AMD EPYC).", "optB88-vdW relaxations along the path, in VASP (3 atoms): 801 s on 16 vCPUs (AMD EPYC)."]}